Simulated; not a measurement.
{"property": "local vibrational modes of a defect", "host": "rutile GeO₂", "formula": "GeO2", "defect": "Si on a site of Ge paired with a vacancy of O", "symbol": "Si_Ge–v_O", "charge": "+2", "space_group_of_the_host": "P4_2/mnm", "series": ["Local modes of Si on a site of Ge paired with another defect, in rutile GeO₂", "Local modes of Si_Ge–v_O in rutile GeO₂, by charge", "Local modes of Si_Ge–v_O(+2) across hosts"], "method": "Every value is calculated by DFT, and not measured, in the plane-wave PAW program VASP 6.6.1, and is in the meta-GGA r²SCAN unless it's under another method's name. The cell has 84 sites, on the lattice of r²SCAN in our DFT code, with one mean-value k-point, a cutoff of 500 eV and the PAW files Ge_d, O_GW_new and Si. Its charge has a uniform background, and its forces no correction for that. Each run began with a rough one in PBEsol, from neutral atoms, whose mismatch in charge can set off a BRMIX warning there. The form and spin that it starts from were the lowest at this charge in HSE06, in a search of many sites, shapes and spins in our DFT code, on an earlier build, in which this charge is stable for some Fermi levels. That leaves out states whose carrier spreads into the host's bands. Such a search misses a lower form in about 4% of cases. r²SCAN relaxed that start, and moved the light atom (Si#1) by ±0.02 Å along three axes. The other force constants began as the perfect supercell's in r²SCAN, with guessed springs for new bonds. Those that a local mode needs were then calculated, by further moves along it, until at least 95% of it lay along calculated moves. That analysis is by our own code. To compare methods, the screened hybrid HSE06 and the GGAs PBEsol and RPBE were each set to relax the defect in that cell, and to move it there along the highest of those modes, up to three (only the highest of a degenerate set), allowing for a small change in their shape. All keep that one lattice. Each method's own would change its values. There is no dispersion term, spin–orbit coupling, temperature or zero-point expansion of the lattice.", "lab_check": "For modes of heavier atoms, r²SCAN passed a check against 45 measured lines in semiconductors, with none in an oxide. It found no mode for one. Its harmonic values of the rest were 2.0% off on average and 9% at worst, and its changes between defects in one host were 8% off, with the right sign in 269 of the 270 that were over 3%. HSE06 was about 2% off, and PBEsol and RPBE 3 to 4% too low. Over both H and heavier atoms, 45 isotope shifts were 4.6% off. Most of the measured lines were read in abstracts, reviews and tables, and no mode in a gap of the host's bands was among them.", "known_error": "In 95 defects in oxides, nitrides and other crystals with wide gaps, a cell of about twice this size changed local modes by 0.5% on average and 2.6% at most, but for one that relaxed otherwise. A 2×2×2 k-mesh changed those of about 120 defects by 0.2% on average and 3% at most. Harder PAW files at 950 eV changed 115 defects' modes by 0.5% on average and 7% at most. Moving every atom changed three defects' by at most 0.2%. A mode near a band's edge can count as local in one cell and not in another, and one can be missed if it's weakly localised, above all in a gap, or if it lies mostly on a displaced neighbour. Under 1,000 cm⁻¹ HSE06's values, which come from its forces, are now and then rough. ", "definitions": "A local mode here lies outside the perfect crystal's phonon bands (over 1% above their top, or in a gap and 2.5% clear of them), and has at least 30% of its kinetic energy on the light atoms and their neighbours. The defect's other atoms may have modes of their own, which are given apart, and only where they were calculated and lie over 2% above the bands. The point group is that of the atoms within about 3 Å of the defect, to 0.05 Å. Modes that it makes degenerate are given as one, at their mean, since the cell's shape and its k-points can split them, and can lower the point group too. Wavenumbers are harmonic unless they're called anharmonic, and are for each element's commonest isotope. Whether a mode shows in infrared absorption or Raman scattering isn't calculated. A light atom's force constants and own wavenumbers are with every other atom held, along its three principal axes, and aren't lines of a spectrum. Its quartiles are those of the wavenumbers among which its kinetic energy along that axis is shared once all atoms move. Inside the host's bands these are rough, since they rest mostly on the perfect crystal's force constants, and are no sharp lines. A small v is a vacancy.", "notes": ["The perfect host's force constants were calculated with the PAW file Ge_d_GW in place of Ge_d."], "structure_in_r²SCAN": {"shape": "One Si lies 0.31 Å from a 6-fold site of Ge, with 5 O at 1.66 to 1.77 Å. A 3-fold site of O is empty, 2.22 Å from the Si.", "point_group": "C2v", "atoms_Å": {"Si#1": "0.000 0.000 0.000", "O#2": "1.188 1.157 -0.011", "O#3": "-1.050 0.573 1.292", "O#4": "0.552 -1.070 -1.289", "O#5": "-1.048 0.577 -1.297", "O#6": "0.552 -1.071 1.292", "O#7": "2.874 2.864 -0.012"}, "largest_force_left_eV/Å": 0.01}, "electrons_in_r²SCAN": {"net_spin_μB": 0, "least_gap_within_one_spin_at_the_k_point_eV": 3.11, "energies_of_other_net_spins_above_it_unrelaxed_eV": {"2 μB": 3.12}}, "top_of_the_host's_phonon_bands_in_r²SCAN": "864 cm⁻¹, from the force constants of a perfect cell of 144 sites. Those lack the long-range field of the longest longitudinal optical waves, which may lie higher, or in a gap. Without that field a gap among the optical bands can also close, and a mode in it then isn't listed.", "local_modes": [{"r²SCAN_wavenumber_cm⁻¹": 955, "degeneracy": 1, "lies": "11% above the host's phonon bands", "motion": "It mainly stretches O#2–Si#1.", "shares_of_its_kinetic_energy": {"O#2": 0.67, "Si#1": 0.14, "O#7": 0.1}, "moves_for_a_longest_of_1": {"Si#1": "-0.25 -0.24 0.00", "O#2": "0.71 0.70 0.01", "O#3": "-0.04 0.04 0.05", "O#4": "0.03 -0.05 -0.05", "O#5": "-0.05 0.03 -0.05", "O#6": "0.03 -0.04 0.05", "O#7": "-0.28 -0.28 0.00"}, "changes_of_bonds_with_those_moves": {"Si#1–O#2": 1.35}, "isotopes_in_r²SCAN": [{"change": "³⁰Si in place of ²⁸Si at Si#1", "wavenumber_cm⁻¹": 950, "shift_cm⁻¹": -4.4}, {"change": "¹⁸O in place of ¹⁶O at O#2", "wavenumber_cm⁻¹": 920, "shift_cm⁻¹": -35.3}], "by_method_cm⁻¹": {"r²SCAN": 955, "HSE06": 957, "PBEsol": 930, "RPBE": 936}, "methods'_range_as_%_of_their_mean": 2.9}], "light_atoms_in_r²SCAN": [{"atom": "Si#1", "neighbours_Å": {"O#2": 1.658, "O#3": 1.761, "O#4": 1.764, "O#5": 1.765, "O#6": 1.767}, "principal_axes": [{"axis": "0.72 0.69 -0.05", "force_constant_eV/Å²": 36.8, "own_wavenumber_cm⁻¹": 598, "quartiles_cm⁻¹": [500, 540, 640]}, {"axis": "0.01 0.06 1.00", "force_constant_eV/Å²": 34.6, "own_wavenumber_cm⁻¹": 580, "quartiles_cm⁻¹": [470, 590, 690]}, {"axis": "-0.70 0.72 -0.04", "force_constant_eV/Å²": 25.1, "own_wavenumber_cm⁻¹": 494, "quartiles_cm⁻¹": [340, 410, 620]}]}], "bonds_by_method_Å": {"Si#1–O#2": {"r²SCAN": 1.658, "HSE06": 1.658, "PBEsol": 1.667, "RPBE": 1.665}}, "host_crystal": {"primitive_cell_Å": ["0.0000 0.0000 2.8701", "4.4116 0.0000 0.0000", "0.0000 4.4116 0.0000"], "supercell_matrices": {"84 sites": [[3, -1, 0], [0, -2, -1], [-1, 1, -2]]}}, "run_times": ["r²SCAN relaxation, force constants and local modes, in VASP, in the small cell (83 atoms): 3,825 s on 16 vCPUs (AMD EPYC).", "HSE06 relaxation and displacements, in VASP, in the small cell (83 atoms): 2,366 s on 32 vCPUs (Intel Xeon).", "PBEsol relaxation and displacements, in VASP, in the small cell (83 atoms): 280 s on 16 vCPUs (AMD EPYC).", "RPBE relaxation and displacements, in VASP, in the small cell (83 atoms): 733 s on 16 vCPUs (Intel Xeon).", "r²SCAN single point at another spin, in VASP, in the small cell (83 atoms): 210 s on 16 vCPUs (AMD EPYC)."]}